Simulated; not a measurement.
{"material": "Pnma LaCrO₃(110) on P4₂/m La₂Pd₂O₅(110)", "family": "junctions of semiconductors and insulators", "design": {"substrate": "La2Pd2O5", "film": "LaCrO3", "fit": 1}, "method": "One abrupt interface between two stoichiometric slabs in vacuum, at 0 K, with the film strained to the substrate. Indices are on the axes of each space group's standard setting. Each crystal was relaxed beforehand in r²SCAN+rVV10 in VASP. The learned potential PET-MAD ranked its faces and endings, and with D3 chose the arrangement, and but for magnetic metals and some other magnets set the film's thinning and inner displacements and each slab's far face, which DFT holds as they are. r²SCAN+rVV10 in our DFT code (PAW, 480 eV, dipole correction) relaxed up to 6 Å on each side of the interface, and the same atoms of each slab alone, for up to three pairs of endings. The values are those of the pair whose joined cell has the lowest energy in that DFT, once their unlike far faces are allowed for. The joined cells have the same atoms, and what one far face costs more than another is taken from single points of the same method, on slabs as wide as one repeat of the ending, which have those far faces, as the potential relaxed them, under the same top. Band edges are those of the unstrained bulk crystals in HSE06, plus any spin–orbit shift, lined up by the atoms' potentials in each slab's middle, and followed to the interface along any field there. The spin–orbit shifts of La₂Pd₂O₅ are from r²SCAN in VASP.", "check_against_measurements": {"summary": "The valence offsets were compared with published measurements on 103 pairs, whatever face was measured, and the conduction offsets on 40, many of them derived from measured gaps. They were 0.91 and 0.93 eV off (root mean square). Half of the valence offsets were within 0.38 eV, but 19 missed by over 1 eV, and the worst by 3.9 eV. Sorted afterwards, those with a face that is said to be made neutral by a partly filled plane, or with a warning of a field, did no better than predicting no change, and those with a gap of over 6 eV were about 1.2 eV off. The work and the dipole are unchecked. About a fifth of the library was added after this comparison: most of its magnets, ordered alloys and semimetals, every crystal of over 24 atoms, and those with Pr, Nd or a noble gas.", "properties": {"valence offset": {"bar": "missed, with a mean error in a change of 0.92 eV, against a bar of 0.35 and 1.76 for predicting no change", "least_change_taken_as_resolved": "0.95 eV"}, "conduction offset": {"bar": "missed, with a mean error in a change of 0.70 eV, against a bar of 0.35 and 1.42 for predicting no change", "least_change_taken_as_resolved": "0.95 eV"}}}, "warnings": ["HSE06 can miss a magnet's gap by over 1 eV. It makes those of iron(III)'s and chromium(III)'s oxides too wide, and those of manganese(II)'s compounds too narrow.", "Nothing tests how far the two crystals would react in time, or whether this interface could be grown. Other faces, endings or oxygen contents can give very different values."], "caution": "Some of these results are doubtful; see the notes after them.", "substrate": {"formula": "La2Pd2O5", "space_group": "P4_2/m", "lattice_lengths_A": [6.678, 6.678, 5.611], "face": "(110)", "cells_in_the_ending": 1, "outer_planes_before_relaxing": "LaO₂, Pd at 0.5 Å, LaO₂ at 1.0 Å, Pd at 1.4 Å", "on_the_relaxed_bare_face": "each element's outermost atom lies at a depth of 0.0 Å for O, 0.2 Å for La and 0.4 Å for Pd", "hse06_gap_eV": 2.86, "r2scan_rvv10_gap_without_spin_orbit_coupling_eV": 1.48, "spin_orbit_coupling_included": true, "bare_ionisation_energy_eV": 4.85, "bare_electron_affinity_eV": 1.99}, "film": {"formula": "LaCrO3", "space_group": "Pnma", "lattice_lengths_A": [5.47, 7.74, 5.513], "face": "(110)", "cells_in_the_ending": 1, "outer_planes_before_relaxing": "LaO₂, O at 0.4 Å, Cr₂ at 1.2 Å, LaO₃ at 2.2 Å (the cut goes through a plane of La₂O₅, and leaves it partly filled, with LaO₂)", "on_the_relaxed_bare_face": "each element's outermost atom lies at a depth of 0.0 Å for O, 0.4 Å for La and 1.5 Å for Cr", "space_group_note": "The group is that without the spins. The cell was relaxed in a magnetic order of lower symmetry.", "note": "The lattice lengths are the unstrained crystal's, and the bare levels the strained film's.", "hse06_gap_eV": 4.41, "r2scan_rvv10_gap_without_spin_orbit_coupling_eV": 2.45, "spin_orbit_coupling_included": false, "bare_ionisation_energy_eV": 5.8, "bare_electron_affinity_eV": 1.4}, "fit": "1 cell of LaCrO₃(110) on 1 of La₂Pd₂O₅(110), with [001] along [001], in 53.0 Å² and 180 atoms; the film is strained by +1.8% and −0.4% in the plane and −0.4% along its normal", "values": {"valence_offset_eV": -0.3, "conduction_offset_eV": 1.24, "work_of_separation_J_per_m2": 1.71, "shortest_distance_across_A": 2.35, "interface_dipole_eV": 0.65, "alignment": "straddling (type I), with the lower conduction edge in La₂Pd₂O₅ and the higher valence edge in La₂Pd₂O₅"}, "standard_errors": {}, "definitions": {"valence_offset_eV": "The film's valence edge less the substrate's.", "conduction_offset_eV": "The film's conduction edge less the substrate's.", "work_of_separation_J_per_m2": "The energy to part the interface into two relaxed slabs, with the film still strained.", "shortest_distance_across_A": "The shortest distance between an atom of the substrate and one of the film.", "interface_dipole_eV": "How far joining raises the film's levels against the substrate's, from where a common vacuum level puts them."}, "search": ["the learned potential PET-MAD, with D3's dispersion, relaxed 96 placings of 6 pairs of endings, and has a work of separation of 1.86 J/m² for this one", "La₂Pd₂O₅ ends, before relaxing and in one cell of its face, in LaO₂, Pd at 0.5 Å, LaO₂ at 1.0 Å, Pd at 1.4 Å", "LaCrO₃ ends, before relaxing and in one cell of its face, in LaO₂, O at 0.4 Å, Cr₂ at 1.2 Å, LaO₃ at 2.2 Å (the cut goes through a plane of La₂O₅, and leaves it partly filled, with LaO₂)", "the potential has no spin, and was given Ga in place of Cr"], "other_endings": ["in the same DFT with LaCrO₃ ending in LaO, O₂ at 0.3 Å, Cr₂ at 1.4 Å, LaO₃ at 2.4 Å (the cut goes through a plane of LaO₃, and leaves it partly filled, with LaO), which ranks 0.25 J/m² behind: valence offset −0.98 eV, conduction offset +0.56 eV, dipole −0.10 eV and work of separation 1.51 J/m², with a bare ionisation energy of 5.73 eV for LaCrO₃ and La–O nearest across (its joined cell's furthest atom, of O, moved 2.32 Å; less sure, for states deep in a bare slab's gap and a rearranged joined cell)", "in the same DFT with LaCrO₃ ending in LaO₂, O at 0.3 Å, Cr₂ at 1.2 Å, LaO₃ at 2.2 Å (the cut goes through a plane of La₂O₅, and leaves it partly filled, with LaO₂), which ranks 0.31 J/m² behind: valence offset −1.61 eV, conduction offset −0.06 eV, dipole −0.72 eV and work of separation 1.57 J/m², with a bare ionisation energy of 5.74 eV for LaCrO₃ and La–O nearest across (its joined cell's furthest atom, of O, moved 2.22 Å; less sure, for a field in a slab, states deep in a bare slab's gap, a rearranged joined cell, a rearranged bare slab and the start of a reaction or of mixing)"], "bonding": "shortest distance across 2.35 Å (O–La, the film's atom first); contacts within 1.17 times their covalent radii and 0.7 Å of both atoms' shortest: O–La 3.8 per nm² at 2.35–2.36 Å, La–O 7.5 per nm² at 2.43–2.83 Å", "magnetism": ["bulk LaCrO₃ is antiferromagnetic, with 2.7 µB on Cr, which came lowest from 4 collinear starts in VASP's r²SCAN before it was relaxed, by 28 meV for each magnetic atom; longer and non-collinear orders weren't tried, and the real crystal's may differ", "in our DFT code's spheres, which differ from VASP's, its magnetic atoms nearest the interface have 2.1 to 2.2 µB on Cr, against 2.0 to 2.2 µB on Cr at the bare face; inside the slab they have 2.3 µB on Cr", "LaCrO₃'s cells are counted as magnetic ones, and its slab's moments needn't cancel", "LaCrO₃'s edges leave out spin–orbit coupling", "with spins started as in the bulk, the joined cell has −6.0 µB, and its parts −6.0"], "moments_of_the_structures_atoms_bohr_magnetons": [0.0, 0.0, 0.0, 0.0, -0.0, -0.0, -0.0, 0.0, 0.0, 0.0, 0.0, 0.0, 0.0, 0.0, 0.0, 0.0, 0.0, 0.0, -0.0, -0.0, 0.0, 0.0, -0.0, -0.0, 0.0, 0.0, -0.0, 0.0, 0.0, 0.0, 0.0, 0.0, -0.0, 0.0, 0.0, 0.0, -0.0, -0.0, 0.0, -0.0, -0.0, -0.0, 0.0, -0.0, -0.0, -0.0, -0.0, -0.0, -0.0, 0.0, -0.0, 0.0, 0.0, 0.0, -0.0, -0.0, -0.0, -0.0, 0.0, -0.0, -0.0, -0.0, -0.0, 0.0, -0.0, -0.0, 0.0, -0.0, 0.0, -0.0, 0.0, 0.0, -0.0, 0.0, -0.0, -0.0, -0.0, -0.0, -0.0, -0.0, -0.0, 0.0, -0.0, -0.0, -0.0, -0.0, -0.0, -0.01, -0.0, -0.0, -0.02, -0.03, 0.01, -0.03, -2.04, -2.24, 0.02, -0.01, -0.04, -0.02, -0.01, -0.02, -0.01, 0.0, 2.3, 2.28, 0.01, -0.0, -0.01, 0.0, -0.01, -0.01, -0.0, 0.0, -2.3, -2.32, -0.0, -0.0, -0.0, 0.0, -0.0, 0.0, -0.0, 0.0, 2.32, 2.32, 0.0, -0.0, 0.0, 0.0, -0.0, -0.0, 0.0, -0.0, -2.32, -2.32, 0.0, 0.0, -0.0, -0.0, 0.0, 0.0, 0.0, 0.0, 2.32, 2.32, 0.0, -0.0, 0.0, 0.0, -0.0, -0.0, -0.0, -0.0, -2.32, -2.32, -0.0, -0.0, -0.01, -0.01, -0.01, -0.01, -0.0, 0.0, 2.26, 2.3, 0.0, -0.0, -0.02, -0.02, -0.0, -0.02, -0.01, 0.02, -2.12, -2.22, -0.02, -0.01, -0.02, -0.0], "structure": {"cell_A": [[5.611, 0.0, 0.0], [0.0, 9.444, 0.0], [0.0, 0.0, 57.6]], "symbols": "O O La Pd O O La Pd O O Pd La O O Pd La O O O O La Pd O O La Pd O O Pd La O O Pd La O O O O La Pd O O La Pd O O Pd La O O Pd La O O O O La Pd O O La Pd O O Pd La O O Pd La O O O O La Pd O O La Pd O O Pd La O O Pd La O O La O O O Cr Cr O La O O O O La O Cr Cr O La O O O O La O Cr Cr O La O O O O La O Cr Cr O La O O O O La O Cr Cr O La O O O O La O Cr Cr O La O O O O La O Cr Cr O La O O O O La O Cr Cr O La O O O O La O Cr Cr O O O La", "substrate_atoms": 90, "positions_from_the_learned_potential_A": [[1.45, 3.62, 6.69], [4.16, 3.63, 6.69], [5.61, 8.3, 6.84], [2.8, 5.05, 7.08], [4.2, 6.57, 7.46], [1.41, 6.57, 7.47], [2.81, 1.97, 7.72], [0.0, 3.37, 8.02], [4.23, 9.4, 8.23], [1.38, 9.4, 8.22], [5.61, 6.08, 8.87], [2.81, 7.66, 9.18], [1.38, 2.85, 9.47], [4.24, 2.85, 9.47], [2.8, 4.28, 9.85], [0.0, 0.75, 10.14], [4.17, 5.72, 10.29], [1.44, 5.72, 10.29], [1.43, 8.5, 11.26], [4.18, 8.5, 11.26], [5.61, 3.98, 11.41], [2.81, 0.45, 11.79], [4.25, 1.86, 12.17], [1.36, 1.86, 12.17], [2.81, 6.47, 12.4], [0.0, 8.09, 12.68], [4.21, 4.72, 13.14], [1.4, 4.72, 13.14], [0.0, 1.35, 13.59], [2.81, 2.97, 13.88], [1.36, 7.58, 14.1], [4.25, 7.58, 14.1], [2.81, 8.99, 14.48], [0.0, 5.46, 14.88], [4.17, 0.97, 15.0], [1.45, 0.97, 15.0], [1.45, 3.76, 15.99], [4.17, 3.76, 15.99], [0.0, 8.7, 16.11], [2.81, 5.18, 16.51], [4.25, 6.58, 16.89], [1.36, 6.58, 16.89], [2.81, 1.75, 17.12], [0.0, 3.37, 17.4], [4.21, 0.0, 17.86], [1.4, 0.0, 17.86], [0.0, 6.07, 18.31], [2.81, 7.7, 18.6], [1.36, 2.86, 18.82], [4.25, 2.86, 18.82], [2.81, 4.27, 19.21], [0.0, 0.74, 19.61], [4.17, 5.69, 19.72], [1.45, 5.69, 19.72], [1.45, 8.48, 20.72], [4.17, 8.48, 20.72], [0.0, 3.98, 20.83], [2.81, 0.45, 21.23], [4.25, 1.86, 21.61], [1.36, 1.86, 21.61], [2.81, 6.47, 21.84], [0.0, 8.09, 22.13], [4.21, 4.72, 22.58], [1.4, 4.72, 22.58], [0.0, 1.35, 23.03], [2.81, 2.97, 23.32], [1.36, 7.58, 23.55], [4.25, 7.58, 23.55], [2.81, 8.99, 23.93], [0.01, 5.45, 24.32], [4.17, 0.96, 24.46], [1.44, 0.96, 24.44], [1.48, 3.72, 25.44], [4.21, 3.73, 25.46], [5.6, 8.69, 25.56], [2.83, 5.17, 25.89], [4.22, 6.62, 26.26], [1.4, 6.59, 26.24], [2.83, 1.73, 26.56], [0.04, 3.35, 26.87], [4.18, 9.38, 27.44], [1.42, 9.43, 27.29], [0.01, 6.09, 27.61], [2.7, 7.57, 28.11], [1.41, 2.85, 28.33], [4.29, 2.89, 28.25], [2.86, 4.3, 28.57], [0.01, 0.81, 28.99], [4.24, 5.76, 28.99], [1.44, 5.68, 29.0], [0.63, 4.17, 50.54], [3.04, 4.15, 50.36], [0.29, 1.96, 50.91], [1.44, 6.43, 50.23], [0.51, 1.11, 49.38], [3.05, 5.81, 49.43], [4.96, 4.9, 48.68], [3.38, 2.78, 48.41], [1.71, 0.02, 48.52], [3.72, 7.31, 48.45], [0.96, 2.7, 48.36], [4.62, 0.65, 48.35], [0.51, 7.26, 48.31], [2.1, 5.13, 47.92], [3.3, 8.95, 47.45], [0.52, 4.25, 47.21], [4.59, 3.31, 46.42], [0.51, 1.08, 46.2], [2.0, 7.92, 46.27], [0.12, 5.82, 46.13], [2.93, 1.07, 46.18], [4.78, 8.45, 46.1], [3.32, 5.82, 46.03], [1.75, 3.56, 45.84], [0.51, 7.39, 45.04], [3.31, 2.66, 45.05], [4.86, 1.73, 44.21], [3.33, 9.01, 44.01], [1.81, 6.32, 44.02], [3.71, 4.26, 43.97], [0.91, 8.94, 43.9], [4.61, 6.88, 43.85], [0.52, 4.19, 43.85], [2.05, 2.03, 43.65], [3.31, 5.81, 42.82], [0.51, 1.09, 42.82], [4.57, 0.16, 41.99], [0.49, 7.44, 41.79], [2.02, 4.75, 41.79], [0.11, 2.69, 41.75], [2.91, 7.37, 41.68], [4.82, 5.31, 41.62], [3.3, 2.62, 41.63], [1.77, 0.46, 41.43], [0.51, 4.24, 40.6], [3.31, 8.96, 40.6], [4.86, 8.03, 39.76], [3.33, 5.87, 39.56], [1.81, 3.17, 39.57], [3.71, 1.11, 39.52], [0.91, 5.79, 39.45], [4.61, 3.73, 39.4], [0.52, 1.04, 39.4], [2.05, 8.32, 39.2], [3.31, 2.67, 38.37], [0.51, 7.39, 38.37], [4.57, 6.45, 37.54], [0.49, 4.29, 37.34], [2.02, 1.6, 37.34], [0.11, 8.99, 37.3], [2.91, 4.22, 37.23], [4.82, 2.16, 37.17], [3.3, 8.91, 37.18], [1.77, 6.76, 36.98], [0.5, 1.09, 36.15], [3.32, 5.84, 36.12], [4.95, 5.09, 35.21], [3.28, 2.62, 35.18], [1.83, 0.06, 35.14], [3.67, 7.46, 35.09], [0.87, 2.69, 35.09], [4.63, 0.56, 34.95], [0.51, 7.41, 35.0], [2.06, 5.16, 34.66], [3.3, 8.96, 33.8], [0.54, 4.18, 33.9], [4.49, 3.36, 33.31], [0.43, 1.18, 32.93], [1.98, 7.81, 32.94], [0.21, 5.81, 32.22], [2.86, 1.14, 32.88], [4.84, 8.33, 32.76], [3.4, 5.82, 32.77], [1.5, 3.34, 32.45], [0.58, 7.57, 31.7], [3.36, 2.69, 31.91], [4.88, 1.89, 30.99], [0.96, 8.44, 30.17], [3.45, 4.33, 31.04], [0.12, 4.2, 30.32]], "relaxed_positions_A": [[1.45, 3.62, 6.69], [4.16, 3.63, 6.69], [5.61, 8.3, 6.84], [2.8, 5.05, 7.08], [4.2, 6.57, 7.46], [1.41, 6.57, 7.47], [2.81, 1.97, 7.72], [0.0, 3.37, 8.02], [4.23, 9.4, 8.23], [1.38, 9.4, 8.22], [5.61, 6.08, 8.87], [2.81, 7.66, 9.18], [1.38, 2.85, 9.47], [4.24, 2.85, 9.47], [2.8, 4.28, 9.85], [0.0, 0.75, 10.14], [4.17, 5.72, 10.29], [1.44, 5.72, 10.29], [1.43, 8.5, 11.26], [4.18, 8.5, 11.26], [5.61, 3.98, 11.41], [2.81, 0.45, 11.79], [4.25, 1.86, 12.17], [1.36, 1.86, 12.17], [2.81, 6.47, 12.4], [0.0, 8.09, 12.68], [4.21, 4.72, 13.14], [1.4, 4.72, 13.14], [0.0, 1.35, 13.59], [2.81, 2.97, 13.88], [1.36, 7.58, 14.1], [4.25, 7.58, 14.1], [2.81, 8.99, 14.48], [0.0, 5.46, 14.88], [4.17, 0.97, 15.0], [1.45, 0.97, 15.0], [1.45, 3.76, 15.99], [4.17, 3.76, 15.99], [0.0, 8.7, 16.11], [2.81, 5.18, 16.51], [4.25, 6.58, 16.89], [1.36, 6.58, 16.89], [2.81, 1.75, 17.12], [0.0, 3.37, 17.4], [4.21, 0.0, 17.86], [1.4, 0.0, 17.86], [0.0, 6.07, 18.31], [2.81, 7.7, 18.6], [1.36, 2.86, 18.82], [4.25, 2.86, 18.82], [2.81, 4.27, 19.21], [0.0, 0.74, 19.61], [4.17, 5.69, 19.72], [1.45, 5.69, 19.72], [1.45, 8.48, 20.72], [4.17, 8.48, 20.72], [0.0, 3.98, 20.83], [2.81, 0.45, 21.23], [4.25, 1.86, 21.61], [1.36, 1.86, 21.61], [2.81, 6.47, 21.84], [0.0, 8.09, 22.13], [4.21, 4.72, 22.58], [1.4, 4.72, 22.58], [0.0, 1.35, 23.03], [2.81, 2.97, 23.32], [1.36, 7.58, 23.55], [4.25, 7.58, 23.55], [2.81, 8.99, 23.93], [0.01, 5.46, 24.32], [4.17, 0.96, 24.46], [1.45, 0.96, 24.44], [1.48, 3.75, 25.45], [4.21, 3.75, 25.45], [5.6, 8.7, 25.56], [2.84, 5.19, 25.92], [4.24, 6.63, 26.3], [1.41, 6.62, 26.28], [2.82, 1.78, 26.57], [0.04, 3.41, 26.88], [4.18, 9.42, 27.43], [1.43, 9.45, 27.29], [0.02, 6.14, 27.69], [2.74, 7.6, 28.08], [1.4, 2.92, 28.35], [4.27, 2.95, 28.26], [2.85, 4.39, 28.64], [0.02, 0.87, 28.95], [4.25, 5.85, 29.08], [1.43, 5.79, 29.13], [0.58, 3.97, 50.46], [2.99, 3.96, 50.27], [0.24, 1.76, 50.83], [1.4, 6.24, 50.14], [0.47, 0.91, 49.3], [3.01, 5.61, 49.34], [4.91, 4.7, 48.59], [3.33, 2.59, 48.32], [1.67, -0.18, 48.43], [3.67, 7.11, 48.36], [0.91, 2.51, 48.28], [4.57, 0.45, 48.26], [0.47, 7.07, 48.22], [2.05, 4.94, 47.83], [3.25, 8.75, 47.36], [0.47, 4.05, 47.12], [4.55, 3.11, 46.34], [0.47, 0.89, 46.12], [1.96, 7.73, 46.18], [0.07, 5.63, 46.05], [2.89, 0.87, 46.1], [4.74, 8.25, 46.01], [3.27, 5.63, 45.95], [1.71, 3.37, 45.75], [0.46, 7.19, 44.96], [3.27, 2.47, 44.96], [4.81, 1.53, 44.13], [3.28, 8.81, 43.92], [1.76, 6.12, 43.93], [3.67, 4.06, 43.88], [0.86, 8.74, 43.81], [4.57, 6.68, 43.76], [0.48, 3.99, 43.77], [2.01, 1.83, 43.57], [3.27, 5.62, 42.74], [0.46, 0.89, 42.74], [4.53, -0.04, 41.9], [0.45, 7.24, 41.7], [1.97, 4.55, 41.71], [0.06, 2.49, 41.66], [2.87, 7.17, 41.59], [4.77, 5.11, 41.54], [3.25, 2.42, 41.55], [1.72, 0.26, 41.34], [0.46, 4.04, 40.51], [3.27, 8.76, 40.51], [4.81, 7.83, 39.68], [3.28, 5.67, 39.48], [1.76, 2.97, 39.48], [3.67, 0.92, 39.43], [0.86, 5.6, 39.37], [4.57, 3.54, 39.31], [0.48, 0.85, 39.32], [2.01, 8.13, 39.12], [3.27, 2.47, 38.29], [0.46, 7.19, 38.29], [4.53, 6.26, 37.46], [0.45, 4.09, 37.25], [1.97, 1.4, 37.26], [0.06, 8.79, 37.21], [2.87, 4.03, 37.15], [4.77, 1.97, 37.09], [3.25, 8.72, 37.1], [1.72, 6.56, 36.89], [0.46, 0.9, 36.06], [3.28, 5.63, 36.06], [4.88, 4.84, 35.2], [3.24, 2.47, 35.09], [1.8, -0.15, 35.05], [3.64, 7.25, 35.01], [0.82, 2.5, 34.97], [4.61, 0.37, 34.86], [0.47, 7.18, 34.9], [2.04, 4.96, 34.65], [3.27, 8.81, 33.78], [0.48, 4.06, 33.8], [4.45, 3.17, 33.22], [0.44, 0.99, 32.82], [1.91, 7.68, 32.86], [0.2, 5.63, 32.52], [2.87, 0.96, 32.82], [4.77, 8.12, 32.65], [3.36, 5.69, 32.8], [1.52, 3.2, 32.38], [0.55, 7.45, 31.62], [3.32, 2.59, 31.85], [4.9, 1.87, 30.95], [0.97, 8.69, 30.38], [3.5, 4.3, 31.04], [0.11, 4.17, 30.37]], "largest_force_eV_per_A": 0.072}, "notes_on_the_results": {"warnings": ["Alone, the slab of LaCrO₃ has states deep in its gap, as a face that isn't fully reconstructed does. Its bare levels, the dipole and the work may therefore be far from a real surface's, and so may the line-up where the crystals hardly bond.", "The joined cell has rearranged, moving an atom of O in LaCrO₃ by 2.7 Å, and another search could end elsewhere.", "The comparison with measurements ranked the pairs of endings by their works of separation less the learned potential's costs of cutting their faces, and wasn't repeated with this ranking."]}, "run_times": ["structure search with the learned potential PET-MAD and D3 (180 atoms): 1,172 s on 16 vCPUs (AMD EPYC).", "r²SCAN+rVV10 potentials and edges of a bulk crystal in our DFT code, 2 runs (18 to 20 atoms): 8 to 41 s each on 16 vCPUs (AMD EPYC, Intel Xeon).", "HSE06 band edges of a bulk crystal in our DFT code, 2 runs (18 to 20 atoms): 20 to 23 s each on 16 vCPUs (AMD EPYC, Intel Xeon).", "r²SCAN+rVV10 relaxation of a slab in our DFT code, 10 runs (90 to 180 atoms): 342 to 4,063 s each on 16 vCPUs (AMD EPYC).", "r²SCAN+rVV10 single point of a slab in our DFT code, 7 runs (90 to 180 atoms): 53 to 610 s each on 16 vCPUs (AMD EPYC).", "r²SCAN+rVV10 single points of two or three slabs that differ in their far faces, for the ranking, in our DFT code, 2 runs (90 atoms): 225 to 554 s each on 16 vCPUs (Intel Xeon).", "HSE06 band edges of La₂Pd₂O₅, at listed points and over the zone, in our DFT code (18 atoms): 20 s on 16 vCPUs (Intel Xeon).", "HSE06 band edges of LaCrO₃, at listed points and over the zone, in our DFT code (20 atoms): 40 s on 16 vCPUs (Intel Xeon)."]}